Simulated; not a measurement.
{"material": "Fm-3m BaO(100) on F-43m GaP(100)", "family": "junctions of semiconductors and insulators", "design": {"substrate": "GaP", "film": "BaO", "fit": 1}, "method": "One abrupt interface between two stoichiometric slabs in vacuum, at 0 K, with the film strained to the substrate. Indices are on the axes of each space group's standard setting. Each crystal was relaxed beforehand in r²SCAN+rVV10 in VASP. The learned potential PET-MAD ranked its faces and endings, and with D3 chose the arrangement, and but for magnetic metals and some other magnets set the film's thinning and inner displacements and each slab's far face, which DFT holds as they are. r²SCAN+rVV10 in our DFT code (PAW, 480 eV, dipole correction) relaxed up to 6 Å on each side of the interface, and the same atoms of each slab alone, for up to three pairs of endings. The values are those of the pair with the highest work of separation less the cost of its two cuts, which is the potential's less what the bare slabs gain in DFT. Band edges are those of the unstrained bulk crystals in HSE06, plus any spin–orbit shift from r²SCAN in VASP, lined up by the atoms' potentials in each slab's middle, and followed to the interface along any field there.", "check_against_measurements": {"summary": "The valence offsets were compared with published measurements on 103 pairs, whatever face was measured, and the conduction offsets on 40, many of them derived from measured gaps. They were 0.91 and 0.93 eV off (root mean square). Half of the valence offsets were within 0.38 eV, but 19 missed by over 1 eV, and the worst by 3.9 eV. Sorted afterwards, those with a face that is said to be made neutral by a partly filled plane, or with a warning of a field, did no better than predicting no change, and those with a gap of over 6 eV were about 1.2 eV off. The work and the dipole are unchecked. About a fifth of the library was added after this comparison: most of its magnets, ordered alloys and semimetals, every crystal of over 24 atoms, and those with Pr, Nd or a noble gas.", "properties": {"valence offset": {"bar": "missed, with a mean error in a change of 0.92 eV, against a bar of 0.35 and 1.76 for predicting no change", "least_change_taken_as_resolved": "0.95 eV"}, "conduction offset": {"bar": "missed, with a mean error in a change of 0.70 eV, against a bar of 0.35 and 1.42 for predicting no change", "least_change_taken_as_resolved": "0.95 eV"}}}, "known_limit": "Our DFT code often warns that a k-mesh, which is shifted off Γ, lacks the crystal's symmetry. For 107 bulk crystals with that warning, the HSE06 gaps were within 0.1 eV of VASP's. Its effect on the slabs is untested.", "warnings": ["GaP's bare levels, and so the dipole, are those of its partly filled plane, and may be far from a real surface's.", "Nothing tests whether the two crystals would react, or whether this interface could be grown. Other faces, endings or oxygen contents can give very different values."], "substrate": {"formula": "GaP", "space_group": "F-43m", "lattice_lengths_A": [5.434, 5.434, 5.434], "face": "(100)", "cells_in_the_ending": 2, "outer_planes_before_relaxing": "Ga, P₂ at 1.4 Å, Ga₂ at 2.7 Å", "hse06_gap_eV": 2.21, "r2scan_rvv10_gap_without_spin_orbit_coupling_eV": 1.79, "spin_orbit_coupling_included": true, "bare_ionisation_energy_eV": 5.29, "bare_electron_affinity_eV": 3.08}, "film": {"formula": "BaO", "space_group": "Fm-3m", "lattice_lengths_A": [5.516, 5.516, 5.516], "face": "(100)", "cells_in_the_ending": 1, "outer_planes_before_relaxing": "BaO, BaO at 2.8 Å", "note": "The lattice lengths are the unstrained crystal's, and the bare levels the strained film's.", "hse06_gap_eV": 3.23, "r2scan_rvv10_gap_without_spin_orbit_coupling_eV": 2.27, "spin_orbit_coupling_included": true, "bare_ionisation_energy_eV": 3.93, "bare_electron_affinity_eV": 0.7}, "fit": "2 cells of BaO(100) on 2 of GaP(100), with [010] along [001], in 29.5 Å² and 56 atoms; the film is strained by −1.5% and −1.5% in the plane and +1.3% along its normal", "values": {"valence_offset_eV": -1.78, "conduction_offset_eV": -0.76, "work_of_separation_J_per_m2": 1.23, "shortest_distance_across_A": 1.91, "interface_dipole_eV": -3.14, "alignment": "staggered (type II), with the lower conduction edge in BaO and the higher valence edge in GaP"}, "standard_errors": {}, "definitions": {"valence_offset_eV": "The film's valence edge less the substrate's.", "conduction_offset_eV": "The film's conduction edge less the substrate's.", "work_of_separation_J_per_m2": "The energy to part the interface into two relaxed slabs, with the film still strained.", "shortest_distance_across_A": "The shortest distance between an atom of the substrate and one of the film.", "interface_dipole_eV": "How far joining raises the film's levels against the substrate's, from where a common vacuum level puts them."}, "search": ["the learned potential PET-MAD, with D3's dispersion, relaxed 32 placings of 2 pairs of endings, and has a work of separation of 1.33 J/m² for this one", "GaP(100) is made neutral by a partly filled outer plane, and ends, before relaxing and in 2 cells of its face, in Ga, P₂ at 1.4 Å, Ga₂ at 2.7 Å", "BaO ends, before relaxing and in one cell of its face, in BaO, BaO at 2.8 Å"], "other_endings": ["in the same DFT with GaP ending in P, Ga₂ at 1.4 Å, P₂ at 2.7 Å, which ranks 0.56 J/m² behind: valence offset −1.18 eV, conduction offset −0.17 eV, dipole −3.96 eV and work of separation 1.03 J/m² (its joined cell's furthest atom, of Ga, moved 0.88 Å; less sure, for states deep in a bare slab's gap)"], "bonding": "shortest distance across 1.91 Å (O–Ga, the film's atom first); contacts within 1.17 times their covalent radii and 0.7 Å of both atoms' shortest: O–Ga 3.4 per nm² at 1.91 Å, Ba–P 13.5 per nm² at 3.46–3.49 Å", "structure": {"cell_A": [[3.843, 3.843, 0.0], [-3.843, 3.843, 0.0], [0.0, 0.0, 50.4]], "symbols": "Ga P P Ga Ga P P Ga Ga P P Ga Ga P P Ga Ga P P Ga Ga P P Ga Ga P P Ga Ba O Ba O Ba O Ba O Ba O Ba O Ba O Ba O Ba O Ba O Ba O Ba O Ba O Ba O", "substrate_atoms": 28, "positions_from_the_learned_potential_A": [[1.92, 1.92, 7.05], [-1.92, 3.59, 7.18], [1.92, 4.1, 7.18], [-3.84, 3.84, 8.63], [0.0, 3.84, 8.63], [-0.0, 5.76, 10.01], [0.01, 1.92, 10.01], [-1.92, 5.76, 11.37], [-1.92, 1.92, 11.36], [-1.92, 3.84, 12.72], [1.92, 3.84, 12.72], [-0.0, 0.0, 14.08], [0.0, 3.84, 14.08], [0.0, 5.76, 15.44], [0.0, 1.92, 15.44], [-1.92, 5.76, 16.8], [-1.92, 1.92, 16.8], [-1.92, 3.84, 18.15], [1.92, 3.84, 18.15], [-3.84, 3.84, 19.52], [0.0, 3.85, 19.51], [0.0, 5.75, 20.86], [-0.0, 1.93, 20.86], [1.92, 1.92, 22.23], [-1.92, 1.92, 22.23], [-2.14, 3.84, 23.62], [2.14, 3.84, 23.62], [-0.0, 3.86, 24.35], [1.93, 1.96, 43.35], [0.0, 0.04, 43.19], [0.01, 0.05, 40.58], [1.92, 1.97, 40.64], [1.93, 1.96, 37.78], [0.0, 0.04, 37.78], [0.0, 0.04, 34.98], [1.93, 1.96, 34.98], [1.93, 1.96, 32.19], [0.0, 0.04, 32.19], [0.01, 0.04, 29.41], [1.96, 1.96, 29.32], [-1.91, 1.94, 26.52], [0.01, 0.24, 26.95], [-1.92, 1.96, 43.35], [0.0, 3.88, 43.19], [0.01, 3.89, 40.58], [-1.92, 1.97, 40.64], [-1.92, 1.96, 37.78], [0.0, 3.89, 37.78], [0.0, 3.89, 34.98], [-1.92, 1.96, 34.98], [-1.92, 1.96, 32.19], [0.0, 3.89, 32.19], [0.0, 3.87, 29.42], [-1.94, 1.96, 29.32], [1.91, 1.94, 26.52], [0.0, 3.9, 26.24]], "relaxed_positions_A": [[1.92, 1.92, 7.05], [-1.92, 3.59, 7.18], [1.92, 4.1, 7.18], [-3.84, 3.84, 8.63], [0.0, 3.84, 8.63], [-0.0, 5.76, 10.01], [0.01, 1.92, 10.01], [-1.92, 5.76, 11.37], [-1.92, 1.92, 11.36], [-1.92, 3.84, 12.72], [1.92, 3.84, 12.72], [0.0, 0.0, 14.08], [0.0, 3.84, 14.08], [0.0, 5.76, 15.44], [0.0, 1.92, 15.44], [-1.92, 5.76, 16.8], [-1.92, 1.92, 16.8], [-1.92, 3.84, 18.15], [1.92, 3.84, 18.15], [-3.84, 3.84, 19.52], [0.0, 3.84, 19.51], [0.0, 5.76, 20.87], [0.0, 1.93, 20.87], [1.92, 1.92, 22.23], [-1.92, 1.92, 22.23], [-2.13, 3.84, 23.65], [2.13, 3.84, 23.65], [0.0, 3.86, 24.38], [1.92, 1.96, 43.37], [0.0, 0.04, 43.21], [0.01, 0.05, 40.6], [1.92, 1.97, 40.66], [1.92, 1.97, 37.8], [0.0, 0.04, 37.8], [0.0, 0.04, 35.0], [1.92, 1.97, 35.0], [1.92, 1.97, 32.21], [0.0, 0.04, 32.21], [0.0, 0.05, 29.44], [1.96, 1.95, 29.36], [-1.92, 1.95, 26.54], [0.0, 0.24, 26.98], [-1.92, 1.96, 43.37], [0.0, 3.88, 43.21], [0.01, 3.89, 40.6], [-1.92, 1.97, 40.66], [-1.92, 1.97, 37.8], [0.0, 3.89, 37.8], [0.0, 3.89, 35.0], [-1.92, 1.97, 35.0], [-1.92, 1.97, 32.21], [0.0, 3.89, 32.21], [0.0, 3.87, 29.41], [-1.95, 1.95, 29.36], [1.92, 1.95, 26.54], [0.0, 3.88, 26.29]], "largest_force_eV_per_A": 0.007}, "run_times": ["structure search with the learned potential PET-MAD and D3 (56 atoms): 154 s on 16 vCPUs (AMD EPYC).", "r²SCAN+rVV10 potentials and edges of a bulk crystal in our DFT code, 2 runs (2 atoms): 3 to 4 s each on 16 vCPUs (AMD EPYC).", "HSE06 band edges of a bulk crystal in our DFT code, 2 runs (2 atoms): 5 to 8 s each on 16 vCPUs (AMD EPYC, Intel Xeon).", "r²SCAN+rVV10 relaxation of a slab in our DFT code, 5 runs (28 to 56 atoms): 28 to 156 s each on 16 vCPUs (AMD EPYC, Intel Xeon).", "r²SCAN+rVV10 single point of a slab in our DFT code, 5 runs (28 to 56 atoms): 14 to 51 s each on 16 vCPUs (AMD EPYC, Intel Xeon)."]}